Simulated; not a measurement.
{"formula": "La3Al2Ge2", "space_group": "Immm", "property": "altermagnetism and spin splitting", "method": {"name": "r²SCAN", "program": "dft", "known_error": "Its classing of a given order agreed with a second analysis for all 137 antiferromagnets in our tests, so it is as sure as the calculated order and structure."}, "notes": ["These values belong to the calculated collinear order, which may well not be the real one, and another order would have others.", "In the calculated order, spins are parallel out to 7.09 Å, and opposed in all of the La2–La2 pairs at 7.24 Å and in none at 7.54 Å. An element's sites are numbered as they come in the structure. The real crystal's pattern can be another.", "The remaining notes are on the crystal's structure and ground state.", "r²SCAN can give a metal moments that are too large, or that the real one lacks, and can choose the wrong order."], "caution": "The crystal's structure or ground state is in some doubt; see the notes after the results.", "values": {"is_altermagnet": false, "largest_spin_moment_within_a_sphere_μB": 0.2}, "structure": {"cell": {"a": 4.175, "b": 4.549, "c": 19.331}, "sites": [["La", "2a", 0, 0, 0], ["La", "4j", 0.5, 0, 0.1873], ["Al", "4i", 0, 0, 0.4341], ["Ge", "4j", 0.5, 0, 0.3591]], "relaxed_in": "r²SCAN", "starting_structure": "a guess, made by putting other elements into a known structure and scaling its cell"}, "ground_state": {"method": "r²SCAN", "program": "dft", "energy_above_hull_meV_per_atom": 0, "magnetic_order": "antiferromagnetic"}, "notes_on_the_results": {"notes": ["It isn't an altermagnet, since a translation takes one spin's atoms to the other's, which makes the two spins' bands the same at every k-point. None of the orders that were searched is one.", "The remaining notes are on the crystal's structure and ground state.", "Learned potentials relaxed some other structures of this formula and put them higher, and DFT didn't calculate them, so one may still be lower."]}}